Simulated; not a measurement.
{"formula": "V14MoAu", "space_group": "P4/mmm", "property": "magnetic ground state among collinear orders", "method": {"name": "r²SCAN", "program": "dft", "known_error": "On metals of V to Ni other than oxides and halides in our tests, it told rightly whether a magnet has a net moment or is an antiferromagnet in 82 of 96, made strong magnets' net moments 14% too large on average, and gave moments to 13 of 22 that have no magnetic order. Its competing phases and elements may have used any of our builds. Put on one zero, their energies agreed within 0.13 meV per atom in nine of ten, but about one magnetic run in fifty ended in another state."}, "notes": ["The moments are spins alone, and a site's is that within a sphere whose radius is about 0.4 of its atom's shortest bond.", "A label such as V3 counts that element's sites, in the structure's order.", "The values with spin–orbit coupling rest on a further run, with no atom moved and the spins started along c. All the others leave it out.", "Plain r²SCAN's moments in the antiferromagnetic metals that we tested were about right where the measured ones are large, but 1 to 2 μB too high where those are about 2 μB or less. Plain r²SCAN also gives moments, small or large, to many metals that have no magnetic order."], "caution": "Some of these results are doubtful; see the notes after them.", "structure": {"cell": {"a": 6.01, "c": 6.052}, "sites": [["V", "1a", 0, 0, 0], ["V", "1c", 0.5, 0.5, 0], ["V", "2e", 0, 0.5, 0.5], ["V", "2f", 0, 0.5, 0], ["V", "8r", 0.2438, 0.2438, 0.2401], ["Mo", "1b", 0, 0, 0.5], ["Au", "1d", 0.5, 0.5, 0.5]], "relaxed_in": "r²SCAN", "starting_structure": "a guess, made by putting other elements into another crystal's structure, and relaxing or resizing it with learned potentials"}, "values": {"magnetic_order": "antiferromagnetic", "kind_of_order_is_decided_in_this_method": true, "net_moment_μB_per_formula_unit": 0.0, "site_moments_μB": {"V3": [1.1, -1.1], "V5": [0.58, -0.58, 0.0]}, "with_spin_orbit": {"sizes_of_spin_moments_μB": {"V": {"from": 0.0, "to": 1.12}}}, "without_it_on_the_same_k_points": {"sizes_of_spin_moments_μB": {"V": {"from": 0.0, "to": 1.13}}}, "list_of_orders": [{"order": "the ground state's order (spins opposed in all of the V3–V5 pairs at 2.63 Å and all of the V3–V3 pairs at 6.02 Å)", "energy_meV_per_magnetic_atom": -3.2}, {"order": "spins opposed in all of the V3–V3 pairs at 6.02 Å (0.3 μB on only 1/5 of the V)", "energy_meV_per_magnetic_atom": -0.1}, {"order": "no moments", "energy_meV_per_magnetic_atom": 0}]}, "ground_state": {"method": "r²SCAN", "program": "dft", "energy_above_hull_meV_per_atom": 0}, "notes_on_the_results": {"notes": ["By their coarse meshes of k-points, the list's energies can be several meV off.", "Spins are opposed in all of the V3–V5 pairs at 2.64 Å and in all of the V5–V5 pairs at 2.91 Å. Only some starts reach its moments, and DFT often gives such a metal moments that the real one lacks, so this one's may not be real.", "This is the lowest state found from nine collinear starts. The list's distances and energies, per magnetic atom, are from rougher runs with fewer k-points, on the structure relaxed from parallel spins. With the two compared states relaxed and with the full k-points, this state lies 8.5 meV per magnetic atom below the state without moments. The atoms that count as magnetic here are 3/7 of the V.", "In its magnetic order, a distortion strains the crystal by up to 1.0% and shifts atoms by up to 0.01 Å, which is averaged out in the structure that is given."]}}